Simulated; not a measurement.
{"reaction": "SiCl(CH3)3 + SiH3OH → Si(CH3)3(OSiH3) + HCl", "site": "SiH3OH stands for a lone silanol, in its smallest model. The surface is silica.", "what": "Exchange. It breaks Si–Cl and H–O, and makes Si–O and H–Cl.", "about": "In area-selective deposition, unwanted growth often starts at a few sites or flaws of the surface that should stay bare. This is one first reaction at such a site, of a precursor, a fragment of one, an inhibitor, a co-reactant or a by-product. The second reactant is a small molecule that stands for one site of a surface, and its other groups only cap the bonds that would go on into the solid. It's free in the gas, so it lacks the solid's stiffness, crowding and neighbouring sites, and a cap that bends round and binds can set a value or a trend. Each molecule is taken as a monomer, though some dimerise, as many of Al's do. The entropies and rates are those of two free molecules, so they don't give a chance of sticking to a surface. The reaction was listed by rule, so the same pair may react faster in another way, and its molecules may never have been made. A complex may be held by a cap, and needn't be the lowest. Formulas show which atoms were joined at the start, and no multiple bonds.", "method": {"program": "PySCF 2.15.1, in Gaussian basis sets with density fitting. Elements beyond Kr have scalar-relativistic core potentials, and lighter ones no relativity.", "search": "The learned potential OrbMol-v2 searched each molecule's shapes, conformers and spins. It sought the path from random guesses with the bonds half made, and by drawing the free molecules together, and followed each saddle down on both sides. Isomers of one complex are taken to interconvert freely.", "structures": "The lowest few forms of each molecule and the lowest path's saddles were relaxed in ωB97X-D3(BJ), in def2-TZVP with def2-SVP on C and H. So were that path's intermediates, and the reactants' complex and the deepest one where the potential binds them by over 34 kJ/mol, in one whole spin. That functional also gave the harmonic vibrations (by finite differences), the dipoles, the Mayer bond orders and the Hirshfeld charges, whose free atoms are spherical, spin-restricted Hartree–Fock ones.", "energies": "Single points on those structures in def2-TZVPD, with no counterpoise correction. ωB97M-V is the main method, and each molecule has the spin that is lowest in it. Open shells are unrestricted, and so is a singlet saddle, pair's complex or molecule with a partly filled d shell, where ωB97X-D3(BJ) finds that lower. Those states were tested for stability only in that functional, from which the others start. The d⁰ molecules of Cr, Ru and Os were tested too, unless a doubt says otherwise, but are taken as open shells only where all four functionals prefer that by 8 kJ/mol or more, since exact exchange favours it. Other singlet molecules are restricted and untested. r²SCAN has no exact exchange, and usually puts barriers too low. Spin–orbit coupling is left out, but for the levels of free O, OH and halogen atoms, which are from separate first-order PBE0 runs in our DFT code.", "CCSD(T)": "On restricted Hartree–Fock orbitals with a frozen core, in def2-TZVPP, plus MP2's change on going to def2-QZVPP. It isn't extrapolated to a complete basis. Transition metals' outer s and p shells, and the d shells of Ga to Br and In to I, are correlated in these valence bases with no counterpoise correction, which overbinds their saddles and complexes (by up to 26 kJ/mol, or 39%, in a few tests in MP2).", "thermal_terms": "Ideal gases at 1 bar, of rigid rotors with unscaled harmonic vibrations, each in one conformer. The entropy of modes under about 100 cm⁻¹ is damped by Grimme's formula. All the methods share these terms.", "rates": "Transition-state theory from the free reactants over each saddle, with Eckart's tunnelling. That is in series with their meeting, as hard spheres 5 Å across, and with the products' parting, by detailed balance with such a meeting (or for a single product, with its falling apart at kT/h). They're forward rates, in the limit of high pressure, with any complex in a steady state. An error of 10 kJ/mol changes one eightfold at 300 °C. The shared entropies' error can be tenfold too, and isn't in the spread."}, "known_errors": ["Against measurements on small molecules, ωB97M-V missed three of our five marks. Its reaction enthalpies are off by 7 kJ/mol on average (8%) in 27 cases with no transition metal, which passed, and by 20 (24%) in 14 with one, which missed. Its 16 rates of abstraction are off threefold on average, which passed. Its 12 other rates are off twentyfold, and their changes between like cases by 106%, which missed. The worst are its only two of transition metals: Ti(NMe2)4 with NH3 is ten million times too slow, for no known reason, and Fe(CO)4 with H2, which changes spin, 20,000 times too fast. Its 20 activation energies are off by 7 kJ/mol (42%), which missed. In that order CCSD(T), which lacks that Ti case, is off by 6%, 16%, elevenfold, eightfold and 21%. Four more cases have no calculated rate. Nearly all the rates are of silanes and germanes, and none is of Mo, W, Ru, Rh or Ir, nor of an exchange between centres, a silylation, an addition to an oxo or a transfer of O.", "In 47 random cases with a rate, most of them small, a separate search from other random starts gave one over ten times higher in 1 (2%), by 300,000 times, and over ten times lower in 2.", "DFT refines only the potential's lowest saddle for a stage, unless that fails. ", "No site's model was checked against a measurement on a surface. So a small difference between two sites may be chance."], "molecules": {"SiCl(CH3)3": {"spin": "singlet", "reacting_bonds": ["Si–Cl 2.08 Å, order 1.09"], "charges_e": ["Si +0.39"], "dipole_D": 2.32, "symmetry_number": 3}, "SiH3OH": {"spin": "singlet", "reacting_bonds": ["H–O 0.96 Å, order 0.94"], "dipole_D": 1.35, "symmetry_number": 1}, "Si(CH3)3(OSiH3)": {"spin": "singlet", "reacting_bonds": ["Si–O 1.66 Å, order 1.06"], "charges_e": ["Si +0.46"], "dipole_D": 1.15, "symmetry_number": 1}, "HCl": {"spin": "singlet", "reacting_bonds": ["H–Cl 1.28 Å, order 0.99"], "dipole_D": 1.26, "symmetry_number": 1}}, "reaction_enthalpy_at_298_K_kJ_mol": {"ωB97M-V": -12.6, "PW6B95-D3(BJ)": -11.6, "PBE0-D3(BJ)": -7.2, "r²SCAN-D4": -11.9, "CCSD(T)": -15.9, "range": "8.7 kJ/mol, 73% of their mean size", "signs": "agree"}, "of_which_zero_point_kJ_mol": -8.4, "reaction_entropy_at_298_K_J_mol_K": -4.1, "ωB97M-V_reaction_free_energy_at_1_bar_kJ_mol": {"100 °C": -10.3, "200 °C": -8.7, "300 °C": -7.1, "400 °C": -5.3}, "paths": [{"whole_spin": "singlet", "tries": 128, "path": "The lowest found. A lower one may exist.", "stages": [{"saddle_between": "the reactants' complex and the products' complex, by descents on the potential, whose saddle is like this one", "imaginary_mode_cm-1": "158i", "enthalpy_over_the_free_reactants_at_298_K_kJ_mol": {"ωB97M-V": 100.9, "PW6B95-D3(BJ)": 101.1, "PBE0-D3(BJ)": 101.1, "r²SCAN-D4": 101.1, "CCSD(T)": 106.8, "range": "5.9 kJ/mol, 6% of their mean size", "signs": "agree"}, "of_which_zero_point_kJ_mol": 7.0, "entropy_at_298_K_J_mol_K": -172.6, "parting": ["Si–Cl 2.37 Å, order 0.71", "H–O 0.99 Å, order 0.82"], "forming": ["Si–O 2.04 Å, order 0.49", "H–Cl 2.00 Å, order 0.16"], "charge_on_the_first_reactants_atoms_e": -0.16, "structure_Å": "C 0.00 0.00 0.00; H -0.71 -0.70 -0.48; H -0.48 0.99 0.06; H 0.15 -0.34 1.04; Si 1.70 0.02 -0.85; C 2.62 1.43 -0.07; H 2.36 2.39 -0.55; H 3.71 1.30 -0.17; H 2.36 1.51 1.00; C 2.28 -1.72 -0.44; H 1.96 -1.99 0.58; H 1.83 -2.44 -1.14; H 3.37 -1.81 -0.53; Cl 3.12 -0.07 -2.75; O 0.66 0.84 -2.40; H 1.36 0.81 -3.09; Si -0.56 2.00 -2.45; H -1.86 1.33 -2.21; H -0.30 3.03 -1.42; H -0.51 2.59 -3.80"}]}], "rates": {"°C": [100, 200, 300, 400], "log10_rate_constant_cm3_per_molecule_and_s": {"ωB97M-V": [-29.6, -26.5, -24.5, -23.0], "PW6B95-D3(BJ)": [-29.6, -26.5, -24.5, -23.0], "PBE0-D3(BJ)": [-29.6, -26.5, -24.5, -23.0], "r²SCAN-D4": [-29.6, -26.5, -24.5, -23.0], "CCSD(T)": [-30.4, -27.2, -25.0, -23.5], "range": [0.8, 0.7, 0.5, 0.5]}, "ωB97M-V_log10_chance_per_collision": [-20.2, -17.2, -15.2, -13.7], "ωB97M-V_limited_at_300_°C_by": "a saddle", "ωB97M-V_tunnelling_factor_at_the_highest_saddle": [1.0, 1.0, 1.0, 1.0]}, "run_times": ["search over shapes, conformers and spins, with the learned potential OrbMol-v2, 4 runs (2 to 18 atoms): 10 to 31 s each on 4 vCPUs (AMD EPYC).", "ωB97X-D3(BJ) relaxations and vibrations, and single points in four functionals, in PySCF, 2 runs (14 to 18 atoms): 279 to 995 s each on 8 vCPUs (AMD EPYC, Intel Xeon).", "ωB97X-D3(BJ) relaxations and vibrations, and single points in four functionals, in PySCF, 2 runs (2 to 6 atoms): 8 to 55 s each on 4 vCPUs (AMD EPYC).", "search for a reaction's path, with the learned potential OrbMol-v2, 2 runs (20 atoms): 510 to 562 s each on 16 vCPUs (AMD EPYC).", "ωB97X-D3(BJ) saddle search and vibrations, and single points in four functionals, in PySCF (20 atoms): 1,263 s on 8 vCPUs (AMD EPYC).", "CCSD(T) in a triple-zeta basis, and MP2 in that and a quadruple-zeta one, in PySCF (20 atoms): 2,975 s on 32 vCPUs (AMD EPYC).", "CCSD(T) in a triple-zeta basis, and MP2 in that and a quadruple-zeta one, in PySCF, 2 runs (14 to 18 atoms): 504 to 1,215 s each on 16 vCPUs (AMD EPYC).", "CCSD(T) in a triple-zeta basis, and MP2 in that and a quadruple-zeta one, in PySCF, 2 runs (2 to 6 atoms): 4 to 28 s each on 4 vCPUs (AMD EPYC)."]}